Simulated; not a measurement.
{"formula": "CrCm2O6", "space_group": "C2/c", "property": "magnetic ground state among collinear orders", "method": {"name": "r²SCAN", "program": "dft", "known_error": "On compounds of Ce, Yb and the actinides in our tests, it told rightly whether a magnet has a net moment or is an antiferromagnet in 29 of 41, and gave moments to 30 of 43 that have no magnetic order."}, "notes": ["The moments are spins alone, and a site's is that within a sphere whose radius is about 0.4 of its atom's shortest bond.", "The values with spin–orbit coupling rest on a further run, with no atom moved and the spins started along c. All the others leave it out.", "Nearly all the compounds of Cm from which the hull is built are copies of like elements' compounds, so a missing competing phase is likelier than usual.", "The fillings of the 5f orbitals in these states weren't compared, so some of the difference between them may not be a coupling of the spins.", "The gap in r²SCAN is typically 20 to 30% too narrow, by our tests.", "With spin–orbit coupling a gap in r²SCAN is usually too narrow, so it needn't be nearer the real one than the gap without."], "caution": "Some of these results are doubtful; see the notes after them.", "structure": {"cell": {"a": 13.888, "b": 4.357, "c": 8.211, "beta": 107.64}, "sites": [["Cr", "4e", 0, 0.0398, 0.25], ["Cm", "8f", 0.1705, 0.4907, 0.0848], ["O", "8f", 0.0016, 0.2654, 0.4118], ["O", "8f", 0.1011, 0.174, 0.7995], ["O", "8f", 0.2418, 0.0244, 0.6209]], "relaxed_in": "r²SCAN", "starting_structure": "a guess, made by putting other elements into another crystal's structure, with its cell estimated from like compounds, by learned potentials and a fit to DFT's volumes"}, "values": {"magnetic_order": "antiferromagnetic", "kind_of_order_is_decided_in_this_method": true, "net_moment_μB_per_formula_unit": 0.0, "site_moments_μB": {"Cr": [0.06, -0.06], "Cm": [6.35, -6.35]}, "with_spin_orbit": {"sizes_of_spin_moments_μB": {"Cm": 6.17}}, "without_it_on_the_same_k_points": {"sizes_of_spin_moments_μB": {"Cm": 6.35}}, "list_of_orders": [{"order": "the ground state's order (spins opposed in all of the Cm–Cm pairs at 3.62 Å, all at 3.66 Å and none at 4.51 Å)", "energy_meV_per_magnetic_atom": -20}, {"order": "spins opposed in all of the Cm–Cm pairs at 3.62 Å, all at 3.66 Å and all at 4.51 Å", "energy_meV_per_magnetic_atom": -20}, {"order": "spins opposed in none of the Cm–Cm pairs at 3.62 Å, all at 3.66 Å and none at 4.51 Å", "energy_meV_per_magnetic_atom": -12.1}, {"order": "spins opposed in none of the Cm–Cm pairs at 3.62 Å, all at 3.66 Å and all at 4.51 Å", "energy_meV_per_magnetic_atom": -11.8}, {"order": "parallel spins", "energy_meV_per_magnetic_atom": 0}]}, "ground_state": {"method": "r²SCAN", "program": "dft", "energy_above_hull_meV_per_atom": 0}, "notes_on_the_results": {"notes": ["By their coarse meshes of k-points, the list's energies can be several meV off.", "Spins are opposed in all of the Cm–Cm pairs at 3.62 Å and in all at 3.65 Å. The spins form alternating (010) layers, 2.2 Å apart.", "This is the lowest state found from ten collinear starts. The list's distances and energies, per Cm, are from rougher runs with fewer k-points, on the structure relaxed from parallel spins. With the two compared states relaxed and with the full k-points, this state lies 21 meV per Cm below parallel spins. The list leaves out further states, from −11.2 up.", "The ground state's band edges weren't searched for again with spin–orbit coupling, so its gap with that may be too wide."]}}